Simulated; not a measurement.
{"property": "how strain changes a point defect's energies", "host": "wurtzite GaN", "formula": "GaN", "defect": "Fe on a site of Ga paired with a vacancy of N", "symbol": "Fe_Ga–v_N", "method": "Plane-wave PAW DFT, in a supercell of 300 sites with one k-point at Γ, Gaussian smearing of 0.01 eV and no symmetry, at 0 K and without vibrations, dispersion or spin–orbit coupling. Each charge starts from its own lowest site, structure and spin, which a search of many sites, rebonded shapes and random moves had found in r²SCAN and HSE06, without strain and with an older build. HSE06 relaxed the atoms to 0.005 eV/Å without strain, and to 0.01 at each strain of the series. DD-r²SCAN and r²SCAN each moved the atoms again, without strain. Each method has its own lattice and elastic constants, and its cutoff's middle is 510 eV in HSE06, 570 eV in DD-r²SCAN and 570 eV in r²SCAN. DD-r²SCAN is a dielectric-dependent global hybrid on r²SCAN, whose 18.4% of exact exchange is the inverse of r²SCAN's optical permittivity. G₀W₀ gives only the slope of the host's gap, on r²SCAN's orbitals and lattice and among 6×6×2 k-points, and warned that its gap or screening isn't converged. Each relaxed cell was searched for lower electronic states, with an open shell's net spin held. A strained one starts from the unstrained structure and magnetic order, so another form may come lower under strain. Dipoles come from the stress less the perfect supercell's, averaged over the defect's own symmetry. Charged formation energies have Kumagai and Oba's correction, with r²SCAN's static permittivity and its slope in the strain. Their dipoles take the band edge's own slope, in place of the program's estimated offset.", "known_error": "Against measurements, and as a share of their mean size, HSE06 missed the volumes of 12 dopants in Si, Ge, GaAs and diamond by 20% on average, the pressure shifts of 16 levels in Si, Ge, GaAs and InP by 19%, and the traceless dipoles of 6 defects in Si and diamond by 26%, with every clear sign right. Most of those levels' shifts are largely the band's own. No other host was checked, and so no oxide or nitride.", "definitions": "Strain and stress are positive in tension. The conventional cell's a lies along x and its b in the plane of x and y, and tensors are listed as xx, yy, zz, yz, xz and xy. The elastic dipole is minus the formation energy's slope in the strain, with the atoms' chemical potentials fixed. The relaxation volume is that energy's slope in the pressure, where 1 Å³ is 6.24 meV/GPa. It's the crystal's change of volume at a fixed number of sites. An atom's listed neighbours are only its nearest, and may leave out bonds that are over about a tenth longer. So these volumes and the series leave out the new site that a vacancy's atom may take elsewhere, which its formation volume and enthalpy would include. A charged defect's values depend on where its electrons go, and have the Fermi level tied to the valence band's top unless they name the conduction band. Where a strain splits either edge, dipoles and slopes take its mean, while the series takes the highest valence state and the lowest conduction one. Under biaxial strain the crystal is a film on the named plane with a free face, and under uniaxial stress a bar along the named direction with free sides, both by linear elasticity. Planes or directions that are alike in HSE06 are listed apart where another method tells them apart. They may be alike only by chance. Otherwise that method's state has less symmetry, or a slight distortion was averaged away in HSE06, and then which of them is singled out is arbitrary. Slopes are for the printed orientation under each equivalent plane or direction. The series takes at each sign the one that lowers the energy most, as if the defect could turn. Each charge is oriented and turned by itself, so the difference of two charges' printed slopes needn't be a level's. The values hold only for the printed form and its copies under the host's symmetry. Any form on an unlike site or along an unlike bond (basal instead of along c, or the reverse) wasn't strained, though it can lie close in energy and have slopes of the other sign.", "notes": ["By the search it can also take the charge +2 and +3, at which it wasn't strained."], "host_crystal": {"space_group": "P6_3mc", "a_b_c_Å": {"HSE06": [3.185, 3.185, 5.178], "DD-r²SCAN": [3.171, 3.171, 5.157], "r²SCAN": [3.184, 3.184, 5.184]}, "volume_per_atom_Å3": {"HSE06": 11.37, "DD-r²SCAN": 11.23, "r²SCAN": 11.38}, "bulk_modulus_GPa": {"HSE06": 199, "DD-r²SCAN": 209, "r²SCAN": 196}, "elastic_constants_in_HSE06_GPa": {"C11": 368, "C12": 134, "C13": 96, "C33": 402, "C44": 101, "C66": 117}, "band_gap_eV": {"HSE06": 3.22, "DD-r²SCAN": 3.81, "r²SCAN": 2.37}, "gap_under_pressure_meV_per_GPa": {"HSE06": 38.6, "DD-r²SCAN": 37.6, "r²SCAN": 35.7, "G₀W₀": 46.2}, "dipole_to_add_per_unit_charge_for_the_conduction_band_in_HSE06_eV": [5.9, 5.9, 11.2, 0.0, 0.0, 0.0]}, "states": [{"charge": 1, "net_spin_μB": 5, "structure_in_HSE06": {"point_group_within_0.04_Å": "m", "in_words": "One Fe has 3 N at 1.93 to 1.94 Å, and lies on a site of Ga, which in the perfect crystal has 4 neighbours at a mean 1.95 Å. A site of N, which in the perfect crystal has 4 neighbours at a mean 1.95 Å, is empty, with 1 Fe at 1.96 Å and 3 Ga at 1.96 to 2.00 Å from its middle. The largest moments, in μB, are 4.00 on Fe, 0.17 on N, 0.17 on N and 0.17 on N.", "nearest_atoms_Å": ["Fe 0.00 -0.93 0.32", "N 1.59 -1.82 -0.32", "N -1.59 -1.82 -0.32", "N 0.00 -0.91 2.25", "Ga 1.60 1.85 0.32", "Ga -1.60 1.86 0.33", "Ga 0.00 0.93 -2.31"]}, "Bader_charges_and_volumes_in_HSE06": "Fe +1.34 e and 12.0 Å³; the perfect host's Ga +1.69 e and 9.1 Å³; the perfect host's N -1.69 e and 13.7 Å³", "elastic_dipole_eV": {"HSE06": [0.2, 0.9, -2.8, -0.2, 0.0, 0.0], "DD-r²SCAN": [0.1, 0.9, -3.1, -0.3, 0.0, 0.0], "r²SCAN": [-0.1, 0.6, -3.1, -0.1, 0.0, 0.0]}, "relaxation_volume_Å3": {"HSE06": -0.5, "DD-r²SCAN": -0.5, "r²SCAN": -0.7}, "relaxation_volume_with_the_Fermi_level_at_the_conduction_band_Å3": {"HSE06": 5.7, "DD-r²SCAN": 5.5, "r²SCAN": 5.0}, "slopes_of_the_formation_energy": {"meV_per_%_of_biaxial_strain": {"(0 0 1)": {"HSE06": -24, "DD-r²SCAN": -25, "r²SCAN": -20}}, "meV_per_%_of_strain_under_uniaxial_stress": {"[1 0 0]": {"HSE06": -3, "DD-r²SCAN": -3, "r²SCAN": -2}, "[1 1 0], [0 1 0]": {"HSE06": -11, "DD-r²SCAN": -11, "r²SCAN": -9}}}}, {"charge": 0, "net_spin_μB": 4, "structure_in_HSE06": {"point_group_within_0.04_Å": "m", "in_words": "One Fe has 3 N at 1.98 to 2.03 Å, and lies on a site of Ga, which in the perfect crystal has 4 neighbours at a mean 1.95 Å. A site of N, which in the perfect crystal has 4 neighbours at a mean 1.95 Å, is empty, with 1 Fe at 1.86 Å and 3 Ga at 1.90 to 1.93 Å from its middle. The largest moments, in μB, are 3.58 on Fe.", "nearest_atoms_Å": ["Fe -0.01 -0.01 -0.93", "Ga 1.56 -0.90 1.53", "Ga 0.00 1.80 1.54", "Ga -1.57 -0.91 1.57", "N -1.61 -0.94 -1.63", "N 0.02 1.89 -1.65", "N 1.65 -0.93 -1.65"]}, "Bader_charges_and_volumes_in_HSE06": "Fe +1.10 e and 12.5 Å³", "elastic_dipole_eV": {"HSE06": [-1.4, -1.4, -3.4, -0.4, -0.7, 0.0], "DD-r²SCAN": [-1.8, -1.6, -4.3, -0.5, -0.8, -0.2], "r²SCAN": [-3.1, -2.4, -6.5, -0.5, -0.9, -0.6]}, "relaxation_volume_Å3": {"HSE06": -1.7, "DD-r²SCAN": -2.0, "r²SCAN": -3.2}, "slopes_of_the_formation_energy": {"meV_per_%_of_biaxial_strain": {"(0 0 1)": {"HSE06": 12, "DD-r²SCAN": 12, "r²SCAN": 24}}, "meV_per_%_of_strain_under_uniaxial_stress": {"[1 0 0], [1 1 0]": {"HSE06": 4, "DD-r²SCAN": 5, "r²SCAN": 12}, "[0 1 0]": {"HSE06": 4, "DD-r²SCAN": 2, "r²SCAN": -1}}}}, {"charge": -1, "net_spin_μB": 3, "structure_in_HSE06": {"point_group_within_0.04_Å": "3m", "in_words": "One Fe has 3 N at 2.12 Å and 3 Ga at 2.68 Å, and lies 0.45 Å from a site of Ga, which in the perfect crystal has 4 neighbours at a mean 1.95 Å. A site of N, which in the perfect crystal has 4 neighbours at a mean 1.95 Å, is empty, with 1 Fe at 1.50 Å and 3 Ga at 1.83 Å from its middle. The largest moments, in μB, are 3.18 on Fe.", "nearest_atoms_Å": ["Fe 0.00 0.00 -0.75", "Ga 1.52 -0.88 1.27", "Ga 0.00 1.76 1.27", "Ga -1.52 -0.88 1.27", "N 1.60 -0.92 -1.78", "N 0.00 1.85 -1.78", "N -1.60 -0.92 -1.78"]}, "Bader_charges_and_volumes_in_HSE06": "Fe +0.78 e and 12.7 Å³", "elastic_dipole_eV": {"HSE06": [-2.6, -2.6, -11.5, 0.0, 0.0, 0.0], "DD-r²SCAN": [-2.7, -2.7, -12.0, 0.0, 0.0, 0.0], "r²SCAN": [-3.8, -3.8, -12.7, 0.0, 0.0, 0.0]}, "relaxation_volume_Å3": {"HSE06": -4.5, "DD-r²SCAN": -4.5, "r²SCAN": -5.5}, "relaxation_volume_with_the_Fermi_level_at_the_conduction_band_Å3": {"HSE06": -10.7, "DD-r²SCAN": -10.5, "r²SCAN": -11.2}, "slopes_of_the_formation_energy": {"meV_per_%_of_biaxial_strain": {"(0 0 1)": {"HSE06": -3, "DD-r²SCAN": -3, "r²SCAN": 16}}, "meV_per_%_of_strain_under_uniaxial_stress": {"[1 0 0], [1 1 0], [0 1 0]": {"HSE06": -1, "DD-r²SCAN": -1, "r²SCAN": 5}}}}], "levels": [{"transition": "(+1/0)", "notes": ["These charges' lowest forms are different centres, on unlike sites, along unlike axes or with their parts exchanged. So this level and its shifts hold only if the defect can move from one to the other."], "above_the_valence_band_eV": {"HSE06": 1.5, "DD-r²SCAN": 1.8, "r²SCAN": 1.13}, "growth_of_its_distance_from_the_valence_band_meV_per_GPa": {"HSE06": -7, "DD-r²SCAN": -9, "r²SCAN": -16}, "growth_of_its_distance_from_the_conduction_band_meV_per_GPa": {"HSE06": 46, "DD-r²SCAN": 47, "r²SCAN": 51}}, {"transition": "(0/-1)", "above_the_valence_band_eV": {"HSE06": 2.67, "DD-r²SCAN": 2.82, "r²SCAN": 1.73}, "growth_of_its_distance_from_the_valence_band_meV_per_GPa": {"HSE06": -18, "DD-r²SCAN": -16, "r²SCAN": -14}, "growth_of_its_distance_from_the_conduction_band_meV_per_GPa": {"HSE06": 56, "DD-r²SCAN": 53, "r²SCAN": 50}}], "agreement_of_the_methods": "Each of the defect's volumes and slopes has 3 methods. Of the 14 that aren't close to zero, they differ on the sign of 1 (the biaxial slope for the charge -1 on (0 0 1)), and their range is a median 21% of the largest size. They agree on the order of the charges' volumes.", "series_in_HSE06": {"hydrostatic_pressure": {"volume_change_%": [-1.5, 0.0, 1.5], "pressure_GPa": [3.09, 0.0, -2.88], "band_gap_eV": [3.341, 3.225, 3.11], "charge_+1": {"change_in_formation_energy_meV": [-17, 0, 1], "the_same_at_the_conduction_band_meV": [99, 0, -114], "mean_distance_from_Fe_to_its_3_nearest_N_Å": [1.926, 1.934, 1.941], "mean_distance_from_an_empty_site_of_N_to_its_neighbours_Å": [1.941, 1.969, 1.999]}, "charge_0": {"change_in_formation_energy_meV": [-40, 0, 22], "mean_distance_from_Fe_to_its_3_nearest_N_Å": [2.005, 2.013, 2.021], "mean_distance_from_an_empty_site_of_N_to_its_neighbours_Å": [1.869, 1.897, 1.927]}, "charge_-1": {"change_in_formation_energy_meV": [-92, 0, 76], "mean_distance_from_Fe_to_its_3_nearest_N_Å": [2.101, 2.116, 2.132], "mean_distance_from_an_empty_site_of_N_to_its_neighbours_Å": [1.733, 1.751, 1.769]}, "(+1/0)_between_different_centres_above_the_valence_band_eV": [1.473, 1.496, 1.516], "(0/-1)_above_the_valence_band_eV": [2.62, 2.672, 2.726]}, "biaxial_strain_on_(0 0 1)": {"strain_%": [-2.0, -1.0, 0.0, 1.0, 2.0], "stress_GPa": [-9.77, -4.71, 0.0, 4.37, 8.4], "volume_change_per_unit_strain": 1.52, "band_gap_eV": [3.321, 3.282, 3.225, 3.094, 2.944], "rise_of_the_valence_top_beyond_its_mean_slope_meV": [15, 4, 0, 62, 137], "charge_+1": {"change_in_formation_energy_meV": [-4, 11, 0, 21, 23], "the_same_at_the_conduction_band_meV": [92, 68, 0, -110, -258], "mean_distance_from_Fe_to_its_3_nearest_N_Å": [1.92, 1.927, 1.934, 1.941, 1.948], "mean_distance_from_an_empty_site_of_N_to_its_neighbours_Å": [1.921, 1.943, 1.969, 1.997, 2.026]}, "charge_0": {"change_in_formation_energy_meV": [-91, -28, 0, -4, -39], "mean_distance_from_Fe_to_its_3_nearest_N_Å": [1.983, 1.998, 2.013, 2.029, 2.046], "mean_distance_from_an_empty_site_of_N_to_its_neighbours_Å": [1.849, 1.873, 1.897, 1.923, 1.949]}, "charge_-1": {"change_in_formation_energy_meV": [-64, -14, 0, -78, -194], "mean_distance_from_Fe_to_its_3_nearest_N_Å": [2.083, 2.1, 2.116, 2.135, 2.154], "mean_distance_from_an_empty_site_of_N_to_its_neighbours_Å": [1.712, 1.731, 1.751, 1.771, 1.791]}, "(+1/0)_between_different_centres_above_the_valence_band_eV": [1.408, 1.456, 1.496, 1.47, 1.433], "(0/-1)_above_the_valence_band_eV": [2.699, 2.686, 2.672, 2.599, 2.518]}, "uniaxial_stress_along_[1 0 0]_unless_another_is_named": {"strain_%": [-1.0, 0.0, 1.0], "stress_GPa": [-3.15, 0.0, 3.02], "volume_change_per_unit_strain": 0.52, "band_gap_eV": [3.206, 3.225, 3.166], "rise_of_the_valence_top_beyond_its_mean_slope_meV": [39, 0, 36], "charge_+1": {"direction": ["[1 0 0]", null, "[1 1 0]"], "change_in_formation_energy_meV": [36, 0, 20], "the_same_at_the_conduction_band_meV": [17, 0, -39], "mean_distance_from_Fe_to_its_3_nearest_N_Å": [1.93, 1.934, 1.935], "mean_distance_from_an_empty_site_of_N_to_its_neighbours_Å": [1.958, 1.969, 1.977]}, "charge_0": {"change_in_formation_energy_meV": [-10, 0, -2], "mean_distance_from_Fe_to_its_3_nearest_N_Å": [2.008, 2.013, 2.018], "mean_distance_from_an_empty_site_of_N_to_its_neighbours_Å": [1.888, 1.897, 1.907]}, "charge_-1": {"change_in_formation_energy_meV": [-45, 0, -44], "mean_distance_from_Fe_to_its_3_nearest_N_Å": [2.11, 2.116, 2.123], "mean_distance_from_an_empty_site_of_N_to_its_neighbours_Å": [1.744, 1.751, 1.758]}, "(+1/0)_between_different_centres_above_the_valence_band_eV": [1.45, 1.496, 1.473], "(0/-1)_above_the_valence_band_eV": [2.637, 2.672, 2.631]}}, "run_times": ["HSE06 relaxation and search for lower states of the perfect supercell, in the DFT code (300 atoms): 44 s on one H100.", "HSE06 relaxation and search for lower states, in the DFT code, 3 runs (299 atoms): 47 to 104 s each on one H100.", "HSE06 relaxations and searches for lower states under strain of the perfect supercell, in the DFT code, 4 runs (300 atoms): 83 to 145 s each on one H200.", "HSE06 relaxations and searches for lower states under strain, in the DFT code, 3 runs (299 atoms): 375 to 721 s each on one H100.", "DD-r²SCAN relaxation and search for lower states of the perfect supercell, in the DFT code (300 atoms): 58 s on one H200.", "DD-r²SCAN relaxation and search for lower states, in the DFT code, 3 runs (299 atoms): 67 to 153 s each on one H100.", "r²SCAN relaxation and search for lower states of the perfect supercell, in the DFT code (300 atoms): 103 s on 32 vCPUs (AMD EPYC).", "r²SCAN relaxation and search for lower states, in the DFT code, 3 runs (299 atoms): 262 to 814 s each on 32 vCPUs (AMD EPYC 9755)."]}